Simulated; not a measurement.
{"formula": "FrZnBP2O8", "space_group": "P-1", "property": "Bader charges", "method": {"name": "r²SCAN, with Bader's analysis of the density", "program": "our DFT code", "known_error": "In our tests on over 100 crystals, our DFT code's and VASP's mean charges of an element differed by 0.01 e in the median, and by about 0.3 e at most, in perchlorates, where our DFT code's match a calculation with all the electrons."}, "notes": ["Sites are numbered by element in the order of the structure's list, and are given only where an element's atoms differ by 0.05 e or more.", "A Bader charge is not an oxidation state: in a salt it's usually smaller, and in an alloy it also counts how the atoms share the space.", "Our own script averages the atoms' charges, and gives any maximum of the density on a bond between two like atoms of a non-metal or metalloid to those atoms.", "The values leave out spin–orbit coupling.", "The remaining notes are on the crystal's structure and ground state.", "Nearly all the compounds of Fr from which the hull is built are copies of like elements' compounds, so a missing competing phase is likelier than usual.", "The gap in r²SCAN is typically 20 to 30% too narrow, by our tests."], "structure": {"cell": {"a": 7.549, "b": 8.022, "c": 8.106, "alpha": 117.77, "beta": 103.14, "gamma": 104.85}, "sites": [["Fr", "2i", 0.2391, 0.355, 0.0961], ["Zn", "2i", 0.295, 0.7081, 0.7559], ["B", "2i", 0.2037, 0.9383, 0.4349], ["P", "2i", 0.06, 0.2311, 0.4434], ["P", "2i", 0.4599, 0.9078, 0.2306], ["O", "2i", 0.0455, 0.7641, 0.4105], ["O", "2i", 0.0805, 0.795, 0.7435], ["O", "2i", 0.1061, 0.0372, 0.356], ["O", "2i", 0.2516, 0.4281, 0.5626], ["O", "2i", 0.2981, 0.838, 0.3031], ["O", "2i", 0.3441, 0.0893, 0.6479], ["O", "2i", 0.3952, 0.7316, 0.0117], ["O", "2i", 0.4907, 0.1172, 0.2649]], "relaxed_in": "r²SCAN", "starting_structure": "a guess, made by putting other elements into another crystal's structure, with its cell estimated from like compounds, by learned potentials and a fit to DFT's volumes"}, "values": {"mean_charges_e": {"Fr": 0.94, "Zn": 1.41, "B": 2.47, "P": 3.89, "O": -1.57}, "charges_of_unlike_sites_e": {"O1": -1.62, "O2": -1.53, "O3": -1.62, "O4": -1.52, "O5": -1.62, "O6": -1.62, "O7": -1.54, "O8": -1.52}, "mean_basin_volumes_Å3": {"Fr": 42.5, "Zn": 10.8, "B": 1.1, "P": 2.8, "O": 16.3}}, "ground_state": {"method": "r²SCAN", "program": "our DFT code", "energy_above_hull_meV_per_atom": 0, "magnetic_order": "none"}, "run_times": {"this_property": ["Our DFT code, r²SCAN single point with Bader charges (26 atoms, 5×5×5 k-mesh): 48 s on 16 vCPUs (Intel Xeon)."]}}